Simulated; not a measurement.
{"property": "nucleation of a metal on a surface: a small cluster, flat against heaped", "metal": "Co", "atoms": 2, "substrate": "bare wurtzite ZnO(10-10)", "series": ["Co clusters on bare wurtzite ZnO(10-10), by the number of atoms", "Clusters of 2 atoms on bare wurtzite ZnO(10-10), by the metal", "Clusters of 2 Co atoms, by the substrate"], "slab": "The slab was cut from the bulk crystal, with 4 bilayers, of which the lowest 2 are held. Its back is bare and relaxed. Its cell has 128 atoms.", "method": "Plane-wave PAW DFT, with a dipole correction, a 2×2 k-mesh shifted off Γ and 0.03 eV of Gaussian smearing, from which the energies are extrapolated to none. r²SCAN+rVV10 (cutoff 570 eV) chose the structures. PBEsol (510 eV) and rev-vdW-DF2 (510 eV) relaxed those again wherever they give a value, with no wider search. All are on r²SCAN+rVV10's lattice. HSE06+D3(BJ) (510 eV) gives single points on r²SCAN+rVV10's structures. In the DFT code each final energy had a search for lower electronic states with collinear spins, which doesn't try every magnetic order. There is no spin–orbit, zero-point or thermal term, and no vibrations were calculated. The free atom is in each method's lowest state, which needn't be the real atom's.", "search": "The learned potentials PET-MAD-S v1.6.0 and PET-OMat-S v1.0.0 (with D3) and a third one relaxed 350 random, grown and altered starts, and any that split or came within 4.3 Å of its periodic image was dropped. r²SCAN+rVV10 at 450 eV on a 1×1 k-mesh shifted off Γ began to relax 13 of their low structures, and went on with 9, of which 3 had the full settings. A potential also chose some of the relaxations' steps, but every structure here ends on DFT's own forces (at most 0.06 eV/Å, or 0.08 in the other relaxed methods). In PBEsol and rev-vdW-DF2 the lone adatom is a lower one, at another site or spin than the one that is printed, from a separate search for its diffusion in the same cell. The clusters had no such search, so that is left out of the agreement on the binding's sign.", "definitions": "A cluster is heaped if an atom sits on top of others, or stands over 1.2 Å above one and clearly further from the slab, so an upright one counts. Any other is called flat, and can be tilted, puckered or even three-dimensional. Either may be a saddle. One under which a bond of the slab has parted counts apart, as reacted. Reactions, alloying and defects weren't searched for. But for their difference, the energies are of the lower of flat and heaped, and a positive binding is a gain.", "known_errors": "This method missed our own marks against measurements. In r²SCAN+rVV10, dimers' binding on metals had a median error of 47% (0.09 eV; always guessing the measured median gives 34%), too strong in 6 of 14, with the right sign in 10 of 11 changes over 0.1 eV. Lone atoms' binding, nearly all on metals, had a median error of 26% (0.53 eV; always guessing the measured median gives 15%), too strong in 21 of 26, with the right sign in 48 of 62 changes over 0.1 eV. Whether the flat cluster of six is the lower gave the observed wetting in 50 of 59 pairs, and wrongly said 'wets' in 9 and 'does not wet' in 0, while guessing that metals alone are wetted gets 50. No nitride, silica or passivated face was among these. A search of twice the effort from another seed, on 25 random pairs of this sort, ended over 0.1 eV lower for 8 of 129 structures and as much higher for 1 (by at most 1.2 eV, or 11% of that one's binding against free atoms). It found 6 forms that the first hadn't, and missed 3. With a denser mesh (and a metal one layer thicker) or a wider sheet, the binding per atom of 12 clusters of four against free atoms moved by at most 0.09 eV (2%). Heaped less flat moved by at most 0.11 eV (10% of its mean size), but for one case whose new search missed the lowest heap, by 2.0 eV.", "doubts": ["Some of these results are doubtful; see the notes after them."], "energies_eV": {"binding per atom, against lone adatoms": {"r²SCAN+rVV10": 0.43, "PBEsol": 0.41, "rev-vdW-DF2": 0.53, "HSE06+D3(BJ)": 0.04}, "binding of the last atom, against a lone adatom": {"r²SCAN+rVV10": 0.85, "PBEsol": 0.81, "rev-vdW-DF2": 1.05, "HSE06+D3(BJ)": 0.08}, "energy per atom over the bulk metal": {"r²SCAN+rVV10": 1.99, "PBEsol": 2.38, "rev-vdW-DF2": 2.06}, "binding per atom, against free atoms": {"r²SCAN+rVV10": 2.9, "PBEsol": 3.44, "rev-vdW-DF2": 3.11, "HSE06+D3(BJ)": 2.06}}, "agreement_on_the_sign": {"binding per atom, against lone adatoms": "too close to tell, as a value is within 0.04 eV of zero"}, "forms_not_found": {"heaped": "Of the heaped structures that r²SCAN+rVV10 followed, 4 became flat."}, "reacted_over_the_lowest_intact_in_r²SCAN+rVV10_eV": -0.07, "structures_in_r²SCAN+rVV10": {"surface_cell_ang": [[12.9, 0.0], [0.0, 10.39]], "flat": {"shape": "a line", "raised_atoms": 0, "distances_between_neighbours_ang": [2.1], "each_atom's_nearest_in_the_slab_ang": ["O 1.88", "O 1.88"], "heights_over_the_clean_slab's_highest_atom_but_H_ang": [1.4, 1.4], "largest_move_of_a_slab_atom_but_H_ang": 0.49, "bader_charge_e": 0.56, "atoms'_Hirshfeld_moments_muB": [2.1, 2.1], "moment_of_the_cell_muB": 4.0, "highest_filled_and_lowest_empty_level_on_the_mesh_from_the_vacuum_eV": [-4.88, -3.93], "binding_within_the_cluster_lifted_off_and_frozen_eV": 2.01, "binding_of_that_frozen_cluster_to_the_slab_eV": 3.8, "distance_to_its_periodic_image_ang": 10.4, "atoms_from_its_middle_ang": ["Co 1.05 0.00 0.00", "Co -1.05 0.00 0.00"], "nearest_slab_atoms_ang": ["O -1.61 -1.19 -1.35", "O 1.62 -1.18 -1.35", "Zn -1.48 2.09 -1.30", "Zn 1.50 2.09 -1.30", "Zn 0.00 -0.45 -2.41", "O 0.01 1.46 -2.51", "Zn -3.27 -0.49 -2.25", "Zn 3.28 -0.49 -2.25"]}, "reacted": {"shape": "a line", "distances_between_neighbours_ang": [2.62], "each_atom's_nearest_in_the_slab_ang": ["O 1.82, O 1.96", "O 1.82, O 1.95"], "heights_over_the_clean_slab's_highest_atom_but_H_ang": [1.03, 1.03], "slab_bonds_parted": {"O–Zn": 3}, "largest_move_of_a_slab_atom_but_H_ang": 2.05, "bader_charge_e": 1.21, "atoms'_Hirshfeld_moments_muB": [1.6, 1.6], "moment_of_the_cell_muB": 4.0, "highest_filled_and_lowest_empty_level_on_the_mesh_from_the_vacuum_eV": [-4.1, -3.99], "distance_to_its_periodic_image_ang": 10.3, "atoms_from_its_middle_ang": ["Co -1.31 0.00 0.00", "Co 1.31 0.00 0.00"], "nearest_slab_atoms_ang": ["O 0.00 1.21 0.37", "O 3.03 -0.34 -0.86", "O -3.03 -0.34 -0.86", "Zn 1.72 0.43 -2.23", "Zn -1.72 0.43 -2.23", "Zn 0.00 -1.80 -1.16", "O 1.64 2.32 -2.04", "O -1.64 2.32 -2.04", "Zn -3.14 -2.20 -1.32", "Zn 3.14 -2.20 -1.32", "Zn 0.00 2.77 -0.88"]}}, "states_in_HSE06+D3(BJ)": {"flat": {"moment_of_the_cell_muB": 4.0, "highest_filled_and_lowest_empty_level_on_the_mesh_from_the_vacuum_eV": [-5.18, -3.44]}, "clean slab": {"band_edges_from_the_vacuum_on_a_2x2_mesh_through_Gamma_eV": [-6.7, -4.17]}}, "lone_adatom": {"binding_against_the_free_atom_eV": {"r²SCAN+rVV10": 2.48, "PBEsol": 3.03, "rev-vdW-DF2": 2.58, "HSE06+D3(BJ)": 2.02}, "in_r²SCAN+rVV10": {"each_atom's_nearest_in_the_slab_ang": ["O 1.87"], "heights_over_the_clean_slab's_highest_atom_but_H_ang": [1.47], "largest_move_of_a_slab_atom_but_H_ang": 0.5, "bader_charge_e": 0.37, "atoms'_Hirshfeld_moments_muB": [2.7], "moment_of_the_cell_muB": 3.0, "highest_filled_and_lowest_empty_level_on_the_mesh_from_the_vacuum_eV": [-5.15, -4.02]}}, "free_atom's_unpaired_electrons": {"r²SCAN+rVV10": 3.0, "PBEsol": 3.0, "rev-vdW-DF2": 3.0, "HSE06+D3(BJ)": 3.0}, "bulk_metal_cohesive_energy_eV": {"r²SCAN+rVV10": 4.89, "PBEsol": 5.82, "rev-vdW-DF2": 5.17}, "fcc_Co_over_the_hcp_that_is_the_reference_eV": {"r²SCAN+rVV10": -0.04, "PBEsol": 0.02, "rev-vdW-DF2": 0.02}, "clean_slab_in_r²SCAN+rVV10": {"band_edges_from_the_vacuum_on_a_2x2_mesh_through_Gamma_eV": [-5.91, -4.65]}, "notes_on_the_results": {"doubts": ["With 2 Co a reacted structure lies lower in r²SCAN+rVV10, so the intact ones that the energies use are only metastable."]}, "run_times": ["relaxations with a learned potential, and not DFT, 5 runs (129 to 130 atoms): 1 to 8 s each on one shared H100.", "search for a cluster's structures on the learned potential PET-MAD-S v1.6.0, 2 runs (129 to 130 atoms): 307 to 648 s each on 8 vCPUs (AMD EPYC).", "search for a cluster's structures on the learned potential PET-OMat-S v1.0.0, 2 runs (129 to 130 atoms): 223 to 748 s each on 8 vCPUs (AMD EPYC).", "r²SCAN+rVV10 points of a first look at a cluster, in the DFT code, 9 runs (129 to 130 atoms): 161 to 1,351 s each on 8 vCPUs (AMD EPYC, AMD EPYC 9755, Intel Xeon).", "r²SCAN+rVV10 points of a first look at a cluster (first steps chosen on PET-MAD-S v1.6.0, corrected to them), in the DFT code, 4 runs (129 to 130 atoms): 368 to 1,252 s each on 8 vCPUs (AMD EPYC, AMD EPYC 9755, Intel Xeon).", "r²SCAN+rVV10 points of a first look at a cluster (first steps chosen on PET-OMat-S v1.0.0, corrected to them), in the DFT code, 8 runs (129 to 130 atoms): 459 to 1,714 s each on 8 vCPUs (AMD EPYC, AMD EPYC 9755, Intel Xeon).", "r²SCAN+rVV10 points that relax a cluster (first steps chosen on PET-MAD-S v1.6.0, corrected to them), in the DFT code, 3 runs (129 to 130 atoms): 161 to 1,188 s each on 8 vCPUs (AMD EPYC 9755, Intel Xeon).", "r²SCAN+rVV10 points that relax a cluster (first steps chosen on PET-OMat-S v1.0.0, corrected to them), in the DFT code, 7 runs (129 to 130 atoms): 116 to 3,964 s each on 8 vCPUs (AMD EPYC, AMD EPYC 9755, Intel Xeon).", "r²SCAN+rVV10 points that relax a cluster, in the DFT code, 3 runs (129 to 130 atoms): 357 to 746 s each on 8 vCPUs (AMD EPYC, AMD EPYC 9755, Intel Xeon).", "r²SCAN+rVV10 points that relax a cluster, with the search for lower states (first steps chosen on PET-MAD-S v1.6.0, corrected to them), in the DFT code, 2 runs (130 atoms): 2,184 to 2,559 s each on 16 vCPUs (AMD EPYC, Intel Xeon 6975P-C).", "r²SCAN+rVV10 points that relax a cluster, with the search for lower states (first steps chosen on PET-OMat-S v1.0.0, corrected to them), in the DFT code, 3 runs (129 to 130 atoms): 1,450 to 1,835 s each on 16 vCPUs (AMD EPYC 9755, Intel Xeon, Intel Xeon 6975P-C).", "PBEsol points that relax a cluster, with the search for lower states (first steps chosen on PET-MAD-S v1.6.0, corrected to them), in the DFT code (130 atoms): 856 s on 16 vCPUs (AMD EPYC 9755).", "rev-vdW-DF2 points that relax a cluster, with the search for lower states (first steps chosen on PET-MAD-S v1.6.0, corrected to them), in the DFT code (130 atoms): 946 s on 16 vCPUs (AMD EPYC).", "HSE06+D3(BJ) single point of a cluster on its slab, with the search for lower states, in the DFT code, 2 runs (129 to 130 atoms): 222 to 239 s each on one H100.", "r²SCAN+rVV10 single points of a cluster lifted off its slab, with the search for lower states, in the DFT code (2 atoms): 379 s on 8 vCPUs (AMD EPYC 9755).", "r²SCAN+rVV10 relaxation of a clean slab (128 atoms): 218 s on 16 vCPUs (AMD EPYC).", "test of whether clusters break a slab's bonds, on the learned potential PET-MAD-S v1.6.0 (132 atoms): 125 s on 4 vCPUs (Intel Xeon).", "test of whether clusters break a slab's bonds, on the learned potential PET-OMat-S v1.0.0 (132 atoms): 98 s on 4 vCPUs (Intel Xeon).", "drawing of a cluster's random starts, 14 runs (129 to 134 atoms): 3 to 4 s each on 4 vCPUs (AMD EPYC, Intel Xeon).", "PBEsol relaxation of a clean slab, 2 runs (128 atoms): 20 to 244 s each on 16 vCPUs (AMD EPYC).", "PBEsol points that relax a cluster, with the search for lower states (first steps chosen on PET-OMat-S v1.0.0, corrected to them), in the DFT code (129 atoms): 552 s on 16 vCPUs (Intel Xeon).", "rev-vdW-DF2 relaxation of a clean slab, 2 runs (128 atoms): 34 to 273 s each on 16 vCPUs (AMD EPYC).", "rev-vdW-DF2 points that relax a cluster, with the search for lower states (first steps chosen on PET-OMat-S v1.0.0, corrected to them), in the DFT code (129 atoms): 532 s on 16 vCPUs (Intel Xeon 6975P-C).", "HSE06+D3(BJ) single point, with no result as it ran out of memory: 18,168 s on 32 vCPUs (Intel Xeon).", "r²SCAN+rVV10 single point of a clean slab, with the search for lower states, in the DFT code (128 atoms): 152 s on 16 vCPUs (AMD EPYC).", "r²SCAN+rVV10 states of a free atom in the DFT code (1 atoms): 275 s on 8 vCPUs (AMD EPYC).", "r²SCAN+rVV10 relaxation of a bulk metal in the DFT code, 2 runs (1 to 2 atoms): 14 to 17 s each on 8 vCPUs (AMD EPYC).", "r²SCAN+rVV10 single point of a clean slab, for its band edges, in the DFT code (128 atoms): 11 s on one H200.", "PBEsol single point of a clean slab, with the search for lower states, in the DFT code (128 atoms): 90 s on 16 vCPUs (AMD EPYC).", "PBEsol states of a free atom in the DFT code (1 atoms): 52 s on 8 vCPUs (AMD EPYC).", "PBEsol relaxation of a bulk metal in the DFT code, 2 runs (1 to 2 atoms): 7 to 13 s each on 8 vCPUs (AMD EPYC).", "rev-vdW-DF2 single point of a clean slab, with the search for lower states, in the DFT code (128 atoms): 140 s on 16 vCPUs (AMD EPYC).", "rev-vdW-DF2 states of a free atom in the DFT code (1 atoms): 67 s on 8 vCPUs (AMD EPYC).", "rev-vdW-DF2 relaxation of a bulk metal in the DFT code, 2 runs (1 to 2 atoms): 10 to 15 s each on 8 vCPUs (AMD EPYC).", "HSE06+D3(BJ) single point of a clean slab, with the search for lower states, in the DFT code (128 atoms): 55 s on one H200.", "HSE06+D3(BJ) states of a free atom in the DFT code (1 atoms): 136 s on 8 vCPUs (AMD EPYC).", "HSE06+D3(BJ) single point of a clean slab, for its band edges, in the DFT code (128 atoms): 12 s on one H200."]}